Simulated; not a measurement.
{"solid": "CoP3", "about": "A crystal that was tested as a rival to conductors in their atomic layer deposition. It may be unstable, or no solid at these temperatures. It was relaxed from a database's structure, with no shaking. No other forms were searched, so this needn't be the lowest or the usual one.", "method": "Plane-wave PAW DFT, with no Hubbard U or spin–orbit coupling. rev-vdW-DF2 made the structures, and the other functionals are single points on those. Each energy had a search for lower electronic states, and is extrapolated to no smearing. optB88-vdW is close kin to rev-vdW-DF2, so their agreement shows little, and RPBE has no dispersion, which leaves layered and molecular crystals strained or unbound. Every functional's thermal terms come from rev-vdW-DF2's harmonic phonons (by phonopy), at a fixed volume, with no electronic, magnetic or configurational entropy. Melting, sublimation and other changes of phase are ignored.", "lab_check": "This sort of solid hasn't been checked against measurements here.", "formation_in_eV_an_atom": {"from": "solid Co and black phosphorus", "static_energy": {"rev-vdW-DF2": -0.539, "r²SCAN+rVV10": -0.533, "optB88-vdW": -0.501, "RPBE": -0.497}, "agreement_on_that": "The methods agree on the sign, and range over 0.04 eV an atom, or 8% of their mean.", "enthalpy_at_298_K": {"rev-vdW-DF2": -0.534, "r²SCAN+rVV10": -0.529, "optB88-vdW": -0.497, "RPBE": -0.492}, "free_energy_at_200_°C": {"rev-vdW-DF2": -0.501, "r²SCAN+rVV10": -0.496, "optB88-vdW": -0.464, "RPBE": -0.459}, "free_energy_at_300_°C": {"rev-vdW-DF2": -0.494, "r²SCAN+rVV10": -0.488, "optB88-vdW": -0.456, "RPBE": -0.452}, "free_energy_at_400_°C": {"rev-vdW-DF2": -0.486, "r²SCAN+rVV10": -0.481, "optB88-vdW": -0.449, "RPBE": -0.444}}, "in_rev-vdW-DF2": {"space_group": "Im-3 (204)", "volume_in_Å³_an_atom": 14.36, "shortest_distances_in_Å": {"Co–P": 2.219, "P–P": 2.256}, "structure": {"cell": {"a_Å": 6.682, "b_Å": 6.682, "c_Å": 6.682, "alpha": 109.471, "beta": 109.471, "gamma": 109.471}, "fractional_positions": "Co 0.0000 0.0000 0.5000; Co 0.0000 0.5000 0.0000; Co 0.5000 0.0000 0.0000; Co 0.5000 0.5000 0.5000; P 0.8538 0.6527 0.5066; P 0.8538 0.3473 0.2011; P 0.1462 0.6527 0.7989; P 0.3473 0.4934 0.1462; P 0.1462 0.3473 0.4934; P 0.6527 0.7989 0.1462; P 0.2011 0.8538 0.3473; P 0.6527 0.5066 0.8538; P 0.7989 0.1462 0.6527; P 0.3473 0.2011 0.8538; P 0.5066 0.8538 0.6527; P 0.4934 0.1462 0.3473"}, "phonons": {"atoms_in_the_supercell": 64, "highest_in_cm⁻¹_with_no_LO–TO_splitting": 466, "zero_point_energy_in_eV_an_atom": 0.06, "entropy_at_298_K_in_J/K_a_mole_of_formula_units": 71.0}}, "run_times": ["rev-vdW-DF2 relaxation of a crystal (16 atoms): 7 s on 16 vCPUs (AMD EPYC).", "rev-vdW-DF2 single point, with a search for lower electronic states (16 atoms): 14 s on 16 vCPUs (AMD EPYC).", "r²SCAN+rVV10 single point, with a search for lower electronic states (16 atoms): 25 s on 16 vCPUs (AMD EPYC).", "optB88-vdW single point, with a search for lower electronic states (16 atoms): 12 s on 16 vCPUs (AMD EPYC).", "RPBE single point, with a search for lower electronic states (16 atoms): 13 s on 16 vCPUs (AMD EPYC).", "rev-vdW-DF2 forces for phonopy's finite displacements, in the DFT code (64 atoms): 81 s on 16 vCPUs (AMD EPYC)."]}